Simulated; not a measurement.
{"material": "F-43m InP(110) on Pnma ScAlO₃(100)", "family": "junctions of semiconductors and insulators", "design": {"substrate": "ScAlO3", "film": "InP", "fit": 1}, "method": "One abrupt interface between two stoichiometric slabs in vacuum, at 0 K, with the film strained to the substrate. Indices are on the axes of each space group's standard setting. Each crystal was relaxed beforehand in r²SCAN+rVV10 in VASP. The learned potential PET-MAD ranked its faces and endings, and with D3 chose the arrangement, and but for magnetic metals and some other magnets set the film's thinning and inner displacements and each slab's far face, which DFT holds as they are. r²SCAN+rVV10 in our DFT code (PAW, 480 eV, dipole correction) relaxed up to 6 Å on each side of the interface, and the same atoms of each slab alone, for up to three pairs of endings. The values are those of the pair with the highest work of separation less the cost of its two cuts, which is the potential's less what the bare slabs gain in DFT. Band edges are those of the unstrained bulk crystals in HSE06, plus any spin–orbit shift from r²SCAN in VASP, lined up by the atoms' potentials in each slab's middle, and followed to the interface along any field there.", "check_against_measurements": {"summary": "The valence offsets were compared with published measurements on 103 pairs, whatever face was measured, and the conduction offsets on 40, many of them derived from measured gaps. They were 0.91 and 0.93 eV off (root mean square). Half of the valence offsets were within 0.38 eV, but 19 missed by over 1 eV, and the worst by 3.9 eV. Sorted afterwards, those with a face that is said to be made neutral by a partly filled plane, or with a warning of a field, did no better than predicting no change, and those with a gap of over 6 eV were about 1.2 eV off. The work and the dipole are unchecked. About a fifth of the library was added after this comparison: most of its magnets, ordered alloys and semimetals, every crystal of over 24 atoms, and those with Pr, Nd or a noble gas.", "properties": {"valence offset": {"bar": "missed, with a mean error in a change of 0.92 eV, against a bar of 0.35 and 1.76 for predicting no change", "least_change_taken_as_resolved": "0.95 eV"}, "conduction offset": {"bar": "missed, with a mean error in a change of 0.70 eV, against a bar of 0.35 and 1.42 for predicting no change", "least_change_taken_as_resolved": "0.95 eV"}}}, "known_limit": "Our DFT code often warns that a k-mesh, which is shifted off Γ, lacks the crystal's symmetry. For 107 bulk crystals with that warning, the HSE06 gaps were within 0.1 eV of VASP's. Its effect on the slabs is untested.", "warnings": ["Nothing tests how far the two crystals would react in time, or whether this interface could be grown. Other faces, endings or oxygen contents can give very different values."], "caution": "Some of these results are doubtful; see the notes after them.", "substrate": {"formula": "ScAlO3", "space_group": "Pnma", "lattice_lengths_A": [5.224, 7.183, 4.926], "face": "(100)", "cells_in_the_ending": 1, "outer_planes_before_relaxing": "O₂, ScO at 0.7 Å, Al₂O at 1.1 Å, Sc at 1.4 Å", "on_the_relaxed_bare_face": "each element's outermost atom lies at a depth of 0.0 Å for O, 0.6 Å for Sc and 0.9 Å for Al", "hse06_gap_eV": 6.54, "r2scan_rvv10_gap_without_spin_orbit_coupling_eV": 5.15, "spin_orbit_coupling_included": false, "bare_ionisation_energy_eV": 7.93, "bare_electron_affinity_eV": 1.39}, "film": {"formula": "InP", "space_group": "F-43m", "lattice_lengths_A": [5.886, 5.886, 5.886], "face": "(110)", "cells_in_the_ending": 1, "outer_planes_before_relaxing": "InP, InP at 2.1 Å", "on_the_relaxed_bare_face": "each element's outermost atom lies at a depth of 0.0 Å for P and 0.7 Å for In", "note": "The lattice lengths are the unstrained crystal's, and the bare levels the strained film's.", "hse06_gap_eV": 1.38, "r2scan_rvv10_gap_without_spin_orbit_coupling_eV": 1.06, "spin_orbit_coupling_included": true, "bare_ionisation_energy_eV": 5.56, "bare_electron_affinity_eV": 4.18}, "fit": "3 cells of InP(110) on 2 of ScAlO₃(100), with [1-1-2] along [010], in 70.8 Å² and 206 atoms; the film is strained by −0.4% and −3.4% in the plane and +1.5% along its normal", "values": {"valence_offset_eV": 3.31, "conduction_offset_eV": -1.84, "work_of_separation_J_per_m2": 0.68, "shortest_distance_across_A": 1.69, "interface_dipole_eV": 0.94, "alignment": "straddling (type I), with the lower conduction edge in InP and the higher valence edge in InP"}, "standard_errors": {}, "definitions": {"valence_offset_eV": "The film's valence edge less the substrate's.", "conduction_offset_eV": "The film's conduction edge less the substrate's.", "work_of_separation_J_per_m2": "The energy to part the interface into two relaxed slabs, with the film still strained.", "shortest_distance_across_A": "The shortest distance between an atom of the substrate and one of the film.", "interface_dipole_eV": "How far joining raises the film's levels against the substrate's, from where a common vacuum level puts them."}, "search": ["the learned potential PET-MAD, with D3's dispersion, relaxed 32 placings, and has a work of separation of 0.74 J/m² for this one", "ScAlO₃ ends, before relaxing and in one cell of its face, in O₂, ScO at 0.7 Å, Al₂O at 1.1 Å, Sc at 1.4 Å", "InP ends, before relaxing and in one cell of its face, in InP, InP at 2.1 Å"], "other_endings": [], "bonding": "shortest distance across 1.69 Å (P–O, the film's atom first); contacts within 1.17 times their covalent radii and 0.7 Å of both atoms' shortest: P–O 1.4 per nm² at 1.69 Å, In–O 1.4 per nm² at 2.23 Å, P–Sc 1.4 per nm² at 2.66 Å", "structure": {"cell_A": [[0.0, 7.183, 0.0], [-9.851, 0.0, 0.0], [0.0, 0.0, 53.76]], "symbols": "O O Sc O Al Al O Sc O O O O Sc O Al Al O Sc O O O O Sc O Al Al O Sc O O O O Sc O Al Al O Sc O O O O Sc O Al Al O Sc O O O O Sc O Al Al O Sc O O O O Sc O Al Al O Sc O O O O Sc O Al Al O Sc O O O O Sc O Al Al O Sc O O O O Sc O Al Al O Sc O O O O Sc O Al Al O Sc O O O O Sc O Al Al O Sc O O O O Sc O Al Al O Sc O O O O Sc O Al Al O Sc O O In P In P In P In P In P In P In P In P In P In P In P In P In P In P In P In P In P In P In P In P In P In P In P In P In P In P In P In P In P In P In P In P In P", "substrate_atoms": 140, "positions_from_the_learned_potential_A": [[-1.66, 3.43, 6.62], [-1.66, 0.16, 6.62], [-2.31, 5.39, 7.22], [-4.39, 1.8, 7.15], [-5.03, 0.12, 7.57], [-5.03, 3.47, 7.57], [-0.35, 5.39, 7.54], [-2.44, 1.8, 7.62], [-3.45, 4.02, 8.45], [-3.45, 6.75, 8.46], [-0.92, 3.17, 9.14], [-0.92, 0.42, 9.14], [-4.77, 5.39, 9.7], [-3.07, 1.8, 9.8], [-2.48, 0.03, 10.06], [-2.48, 3.56, 10.06], [-1.88, 5.39, 10.23], [-0.1, 1.8, 10.47], [-3.97, 4.04, 11.1], [-3.97, 6.74, 11.1], [-1.52, 3.16, 11.67], [-1.52, 0.43, 11.67], [-2.57, 5.39, 12.32], [-4.34, 1.8, 12.46], [-4.93, 0.0, 12.68], [-4.93, 3.59, 12.68], [-0.59, 5.39, 12.91], [-2.36, 1.8, 13.05], [-3.4, 4.03, 13.7], [-3.4, 6.75, 13.7], [-0.94, 3.16, 14.28], [-0.94, 0.43, 14.28], [-4.82, 5.39, 14.93], [-3.05, 1.8, 15.07], [-2.46, 0.0, 15.3], [-2.46, 3.59, 15.3], [-1.88, 5.39, 15.52], [-0.1, 1.8, 15.66], [-3.98, 4.03, 16.31], [-3.98, 6.75, 16.31], [-1.52, 3.16, 16.89], [-1.52, 0.43, 16.89], [-2.57, 5.39, 17.54], [-4.34, 1.8, 17.68], [-4.93, 0.0, 17.91], [-4.93, 3.59, 17.91], [-0.59, 5.39, 18.13], [-2.36, 1.8, 18.27], [-3.4, 4.03, 18.93], [-3.4, 6.75, 18.93], [-0.95, 3.17, 19.52], [-0.94, 0.45, 19.53], [-4.83, 5.38, 20.1], [-3.04, 1.8, 20.36], [-2.46, 7.16, 20.51], [-2.47, 3.61, 20.48], [-1.88, 5.39, 20.75], [-0.1, 1.85, 20.86], [-3.98, 4.01, 21.53], [-3.97, 6.68, 21.53], [-1.54, 3.27, 22.21], [-1.55, 0.46, 22.15], [-2.52, 5.24, 22.77], [-4.42, 1.68, 22.96], [-4.89, 7.04, 23.04], [-4.92, 3.66, 23.05], [-0.61, 5.45, 23.3], [-2.48, 1.88, 23.35], [-3.43, 3.7, 24.13], [-3.37, 6.75, 24.12], [-6.59, 3.43, 6.62], [-6.59, 0.16, 6.62], [-7.24, 5.39, 7.22], [-9.31, 1.8, 7.15], [-0.1, 0.12, 7.57], [-0.1, 3.47, 7.57], [-5.28, 5.39, 7.54], [-7.37, 1.8, 7.62], [-8.37, 4.02, 8.45], [-8.37, 6.75, 8.46], [-5.85, 3.17, 9.14], [-5.85, 0.42, 9.14], [-9.7, 5.39, 9.7], [-8.0, 1.8, 9.8], [-7.4, 0.03, 10.06], [-7.4, 3.56, 10.06], [-6.81, 5.39, 10.23], [-5.03, 1.8, 10.47], [-8.89, 4.04, 11.1], [-8.89, 6.74, 11.1], [-6.45, 3.16, 11.67], [-6.45, 0.43, 11.67], [-7.49, 5.39, 12.32], [-9.27, 1.8, 12.46], [0.0, 0.0, 12.68], [0.0, 3.59, 12.68], [-5.51, 5.39, 12.91], [-7.28, 1.8, 13.05], [-8.33, 4.03, 13.7], [-8.33, 6.75, 13.7], [-5.87, 3.16, 14.28], [-5.87, 0.43, 14.28], [-9.75, 5.39, 14.93], [-7.97, 1.8, 15.07], [-7.39, 0.0, 15.3], [-7.39, 3.59, 15.3], [-6.8, 5.39, 15.52], [-5.03, 1.8, 15.66], [-8.91, 4.03, 16.31], [-8.91, 6.75, 16.31], [-6.45, 3.16, 16.89], [-6.45, 0.43, 16.89], [-7.49, 5.39, 17.54], [-9.27, 1.8, 17.68], [0.0, 0.0, 17.91], [0.0, 3.59, 17.91], [-5.51, 5.39, 18.13], [-7.28, 1.8, 18.27], [-8.33, 4.03, 18.93], [-8.33, 6.75, 18.93], [-5.86, 3.17, 19.52], [-5.86, 0.42, 19.55], [-9.75, 5.38, 20.11], [-7.95, 1.79, 20.35], [-7.39, 7.16, 20.49], [-7.38, 3.61, 20.53], [-6.8, 5.38, 20.8], [-5.04, 1.8, 20.87], [-8.94, 4.0, 21.47], [-8.91, 6.78, 21.49], [-6.37, 3.05, 22.11], [-6.49, 0.35, 22.27], [-7.46, 5.54, 22.84], [-9.49, 1.85, 23.02], [-9.85, 7.13, 22.98], [-9.75, 3.74, 23.12], [-5.53, 5.36, 23.44], [-7.5, 1.8, 23.43], [-8.04, 3.9, 23.86], [-8.49, 6.96, 24.16], [-0.81, 6.54, 46.47], [-9.76, 4.32, 47.14], [-0.59, 3.29, 44.88], [-9.66, 0.88, 44.76], [-0.59, 6.87, 42.65], [-9.67, 4.45, 42.71], [-0.58, 3.3, 40.57], [-9.66, 0.89, 40.57], [-0.58, 6.89, 38.46], [-9.66, 4.48, 38.46], [-0.58, 3.3, 36.35], [-9.66, 0.89, 36.35], [-0.58, 6.89, 34.24], [-9.66, 4.48, 34.24], [-0.58, 3.3, 32.13], [-9.66, 0.89, 32.13], [-0.58, 6.83, 30.06], [-9.58, 4.46, 30.05], [-0.66, 3.17, 28.13], [-9.64, 0.78, 27.92], [-0.11, 6.48, 25.92], [-0.21, 3.99, 25.86], [-4.1, 1.75, 46.47], [-3.2, 6.71, 47.14], [-3.87, 5.69, 44.88], [-3.1, 3.28, 44.76], [-3.87, 2.08, 42.65], [-3.11, 6.85, 42.71], [-3.86, 5.69, 40.57], [-3.09, 3.28, 40.57], [-3.86, 2.1, 38.46], [-3.09, 6.88, 38.46], [-3.86, 5.69, 36.35], [-3.09, 3.28, 36.35], [-3.86, 2.1, 34.24], [-3.09, 6.88, 34.24], [-3.86, 5.69, 32.13], [-3.09, 3.28, 32.13], [-3.94, 2.11, 30.1], [-3.11, 6.92, 29.98], [-3.82, 5.95, 27.74], [-3.13, 3.52, 28.13], [-3.87, 2.52, 26.03], [-2.69, 0.12, 25.53], [-7.38, 4.14, 46.47], [-6.48, 1.92, 47.14], [-7.15, 0.9, 44.88], [-6.38, 5.67, 44.76], [-7.16, 4.47, 42.65], [-6.39, 2.06, 42.71], [-7.15, 0.9, 40.57], [-6.38, 5.68, 40.57], [-7.15, 4.5, 38.46], [-6.38, 2.09, 38.46], [-7.15, 0.9, 36.35], [-6.38, 5.68, 36.35], [-7.15, 4.5, 34.24], [-6.38, 2.09, 34.24], [-7.15, 0.9, 32.13], [-6.38, 5.68, 32.13], [-7.06, 4.52, 29.97], [-6.42, 2.06, 29.99], [-7.12, 0.82, 27.91], [-6.36, 5.59, 27.71], [-7.56, 4.03, 26.05], [-6.27, 1.88, 25.74]], "relaxed_positions_A": [[-1.66, 3.43, 6.62], [-1.66, 0.16, 6.62], [-2.31, 5.39, 7.22], [-4.39, 1.8, 7.15], [-5.03, 0.12, 7.57], [-5.03, 3.47, 7.57], [-0.35, 5.39, 7.54], [-2.44, 1.8, 7.62], [-3.45, 4.02, 8.45], [-3.45, 6.75, 8.46], [-0.92, 3.17, 9.14], [-0.92, 0.42, 9.14], [-4.77, 5.39, 9.7], [-3.07, 1.8, 9.8], [-2.48, 0.03, 10.06], [-2.48, 3.56, 10.06], [-1.88, 5.39, 10.23], [-0.1, 1.8, 10.47], [-3.97, 4.04, 11.1], [-3.97, 6.74, 11.1], [-1.52, 3.16, 11.67], [-1.52, 0.43, 11.67], [-2.57, 5.39, 12.32], [-4.34, 1.8, 12.46], [-4.93, 0.0, 12.68], [-4.93, 3.59, 12.68], [-0.59, 5.39, 12.91], [-2.36, 1.8, 13.05], [-3.4, 4.03, 13.7], [-3.4, 6.75, 13.7], [-0.94, 3.16, 14.28], [-0.94, 0.43, 14.28], [-4.82, 5.39, 14.93], [-3.05, 1.8, 15.07], [-2.46, 0.0, 15.3], [-2.46, 3.59, 15.3], [-1.88, 5.39, 15.52], [-0.1, 1.8, 15.66], [-3.98, 4.03, 16.31], [-3.98, 6.75, 16.31], [-1.52, 3.16, 16.89], [-1.52, 0.43, 16.89], [-2.57, 5.39, 17.54], [-4.34, 1.8, 17.68], [-4.93, 0.0, 17.91], [-4.93, 3.59, 17.91], [-0.59, 5.39, 18.13], [-2.36, 1.8, 18.27], [-3.4, 4.03, 18.93], [-3.4, 6.75, 18.93], [-0.94, 3.15, 19.5], [-0.95, 0.47, 19.49], [-4.83, 5.39, 20.12], [-3.04, 1.81, 20.35], [-2.44, 7.18, 20.53], [-2.45, 3.63, 20.48], [-1.86, 5.4, 20.73], [-0.1, 1.81, 20.91], [-3.98, 4.01, 21.47], [-3.97, 6.72, 21.5], [-1.46, 3.29, 22.12], [-1.51, 0.49, 22.12], [-2.47, 5.25, 22.81], [-4.49, 1.72, 23.03], [-4.85, 7.05, 23.03], [-4.89, 3.71, 23.03], [-0.56, 5.42, 23.38], [-2.5, 2.02, 23.31], [-3.35, 3.8, 23.98], [-3.35, 6.74, 24.07], [-6.59, 3.43, 6.62], [-6.59, 0.16, 6.62], [-7.24, 5.39, 7.22], [-9.31, 1.8, 7.15], [-0.1, 0.12, 7.57], [-0.1, 3.47, 7.57], [-5.28, 5.39, 7.54], [-7.37, 1.8, 7.62], [-8.37, 4.02, 8.45], [-8.37, 6.75, 8.46], [-5.85, 3.17, 9.14], [-5.85, 0.42, 9.14], [-9.7, 5.39, 9.7], [-8.0, 1.8, 9.8], [-7.4, 0.03, 10.06], [-7.4, 3.56, 10.06], [-6.81, 5.39, 10.23], [-5.03, 1.8, 10.47], [-8.89, 4.04, 11.1], [-8.89, 6.74, 11.1], [-6.45, 3.16, 11.67], [-6.45, 0.43, 11.67], [-7.49, 5.39, 12.32], [-9.27, 1.8, 12.46], [0.0, 0.0, 12.68], [0.0, 3.59, 12.68], [-5.51, 5.39, 12.91], [-7.28, 1.8, 13.05], [-8.33, 4.03, 13.7], [-8.33, 6.75, 13.7], [-5.87, 3.16, 14.28], [-5.87, 0.43, 14.28], [-9.75, 5.39, 14.93], [-7.97, 1.8, 15.07], [-7.39, 0.0, 15.3], [-7.39, 3.59, 15.3], [-6.8, 5.39, 15.52], [-5.03, 1.8, 15.66], [-8.91, 4.03, 16.31], [-8.91, 6.75, 16.31], [-6.45, 3.16, 16.89], [-6.45, 0.43, 16.89], [-7.49, 5.39, 17.54], [-9.27, 1.8, 17.68], [0.0, 0.0, 17.91], [0.0, 3.59, 17.91], [-5.51, 5.39, 18.13], [-7.28, 1.8, 18.27], [-8.33, 4.03, 18.93], [-8.33, 6.75, 18.93], [-5.87, 3.15, 19.5], [-5.87, 0.44, 19.51], [-9.73, 5.39, 20.14], [-7.96, 1.8, 20.33], [-7.39, 7.17, 20.52], [-7.36, 3.61, 20.56], [-6.78, 5.4, 20.77], [-5.06, 1.79, 20.91], [-8.88, 4.05, 21.52], [-8.95, 6.81, 21.46], [-6.38, 3.09, 22.12], [-6.43, 0.39, 22.16], [-7.46, 5.51, 22.88], [-9.45, 1.87, 23.02], [-9.84, 7.14, 23.07], [-9.7, 3.73, 23.15], [-5.52, 5.39, 23.41], [-7.47, 1.69, 23.49], [-8.06, 3.88, 24.02], [-8.29, 6.99, 23.97], [-1.11, 5.9, 46.83], [-10.06, 3.68, 47.51], [-0.89, 2.66, 45.24], [-9.96, 0.25, 45.13], [-0.89, 6.24, 43.02], [-9.97, 3.82, 43.08], [-0.88, 2.67, 40.94], [-9.96, 0.26, 40.94], [-0.88, 6.26, 38.83], [-9.96, 3.85, 38.83], [-0.88, 2.67, 36.72], [-9.96, 0.26, 36.72], [-0.88, 6.26, 34.61], [-9.96, 3.85, 34.61], [-0.88, 2.67, 32.5], [-9.96, 0.26, 32.5], [-0.87, 6.24, 30.42], [-9.91, 3.83, 30.36], [-0.9, 2.52, 28.33], [-9.97, 0.13, 28.25], [-1.57, 5.75, 26.82], [-0.52, 3.57, 26.03], [-4.4, 1.12, 46.83], [-3.5, 6.08, 47.51], [-4.17, 5.06, 45.24], [-3.4, 2.64, 45.13], [-4.17, 1.45, 43.02], [-3.41, 6.22, 43.08], [-4.16, 5.06, 40.94], [-3.39, 2.65, 40.94], [-4.16, 1.47, 38.83], [-3.39, 6.24, 38.83], [-4.16, 5.06, 36.72], [-3.39, 2.65, 36.72], [-4.16, 1.47, 34.61], [-3.39, 6.24, 34.61], [-4.16, 5.06, 32.5], [-3.39, 2.65, 32.5], [-4.27, 1.37, 30.52], [-3.4, 6.21, 30.42], [-3.99, 5.17, 28.14], [-3.39, 2.71, 28.59], [-4.09, 1.7, 26.48], [-2.35, 0.35, 25.17], [-7.68, 3.51, 46.83], [-6.78, 1.29, 47.51], [-7.45, 0.27, 45.24], [-6.68, 5.04, 45.13], [-7.46, 3.84, 43.02], [-6.69, 1.43, 43.08], [-7.45, 0.27, 40.94], [-6.68, 5.05, 40.94], [-7.45, 3.86, 38.83], [-6.68, 1.46, 38.83], [-7.45, 0.27, 36.72], [-6.68, 5.05, 36.72], [-7.45, 3.86, 34.61], [-6.68, 1.46, 34.61], [-7.45, 0.27, 32.5], [-6.68, 5.05, 32.5], [-7.38, 3.93, 30.29], [-6.77, 1.45, 30.3], [-7.44, 0.29, 28.09], [-6.57, 5.09, 28.07], [-7.86, 3.8, 26.23], [-6.52, 1.55, 25.97]], "largest_force_eV_per_A": 0.046}, "notes_on_the_results": {"warnings": ["The joined cell has rearranged, moving an atom of P in InP by 1.9 Å, and another search could end elsewhere."]}, "run_times": ["structure search with the learned potential PET-MAD and D3 (206 atoms): 467 s on 16 vCPUs (Intel Xeon).", "r²SCAN+rVV10 potentials and edges of a bulk crystal in our DFT code, 2 runs (2 to 20 atoms): 5 to 13 s each on 16 vCPUs (AMD EPYC, Intel Xeon).", "HSE06 band edges of a bulk crystal in our DFT code, 2 runs (2 to 20 atoms): 11 to 19 s each on 16 vCPUs (AMD EPYC, Intel Xeon).", "r²SCAN+rVV10 relaxation of a slab in our DFT code, 3 runs (66 to 206 atoms): 69 to 720 s each on 16 vCPUs (AMD EPYC, Intel Xeon).", "r²SCAN+rVV10 single point of a slab in our DFT code, 3 runs (66 to 206 atoms): 23 to 181 s each on 16 vCPUs (AMD EPYC)."]}